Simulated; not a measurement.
{"material": "P6₃/mmc NiAs(10-10) on Pmc2₁ AlGaN₂(100) [wurtzite (11-20)]", "family": "metals on semiconductors and insulators", "design": {"substrate": "AlGaN2", "film": "NiAs", "fit": 1}, "method": "One abrupt interface between two stoichiometric slabs in vacuum, at 0 K, with the film strained to the substrate. Indices are on the axes of each space group's standard setting. Each crystal was relaxed beforehand in r²SCAN+rVV10 in VASP. The learned potential PET-MAD ranked its faces and endings, and with D3 chose the arrangement, and but for magnetic metals and some other magnets set the film's thinning and inner displacements and each slab's far face, which DFT holds as they are. r²SCAN+rVV10 in our DFT code (PAW, 480 eV, dipole correction) relaxed up to 6 Å on each side of the interface, and the same atoms of each slab alone, for up to three pairs of endings. The values are those of the pair with the highest work of separation less the cost of its two cuts, which is the potential's less what the bare slabs gain in DFT. Band edges are those of the unstrained bulk crystals in HSE06, plus any spin–orbit shift from r²SCAN in VASP, lined up by the atoms' potentials in each slab's middle, and followed to the interface along any field there.", "check_against_measurements": {"summary": "The barriers were compared with published measurements on 249 pairs, whatever face was measured and with a pair's two barriers related by its measured gap, and were 0.45 eV off for electrons and 0.53 for holes (root mean square), with the largest misses on wide gaps. Their differences between two substrates under one metal beat predicting none, though for electrons only narrowly without the gaps of over 5 eV, but those between two metals on one substrate didn't: they were 0.44 eV off against 0.38, though 70% of those measured at 0.2 eV or more had the right sign. The works were compared with those of 62 pairs, mostly from liquid drops on ceramics or glass and then raised by 28% (the median by which the solid metals' calculated surface energies exceed their liquids' measured surface tensions), and were 0.76 J/m² too high on average, most of all on nitrides, SiC and diamond, and their differences were worse than predicting none (1.04 against 0.54 J/m²). The dipole is unchecked. Where two metals' barriers were calculated to differ by 0.65 eV or more, the measured difference was typically a third of that, so a ranking of metals is the calculation's, and may not hold in real contacts. The 25 electron barriers that were calculated at 0.6 eV or less, with 1.5 eV or more for holes, were 0.5 eV too low on average. About a fifth of the library was added after this comparison: most of its magnets, ordered alloys and semimetals, every crystal of over 24 atoms, and those with Pr, Nd or a noble gas. Eleven electron barriers with those metals, seven of them Cr's, were then 0.77 eV off, or 0.43 without Cr on BN, which was 2.2 eV too low. Three more were stopped unfinished.", "properties": {"electron barrier": {"bar": "missed, with an error in a change of substrate of 0.63 eV, against a bar of 0.40 and 1.31 for predicting no change", "least_change_taken_as_resolved": "0.65 eV"}, "hole barrier": {"bar": "missed, with an error in a change of substrate of 0.80 eV, against a bar of 0.40 and 1.71 for predicting no change", "least_change_taken_as_resolved": "0.8 eV"}}, "failed": {"a barrier's change between two metals on one substrate": "an error of 0.44 eV, against a bar of 0.40 and 0.38 for predicting no change", "work of separation": "an error in a change of 1.04 J/m², against a bar of 0.45 and 0.54 for predicting no change"}}, "known_limit": "Against measurements of liquid metals on crystals with a gap, this method's works of separation did worse than predicting no change. They are those of ideal, clean faces, and can be many times the measured ones, above all on diamond, SiC and nitrides.", "warnings": ["Under this face, AlGaN₂'s ordered cell has planes with unlike shares of Ga and Al, where a random alloy's are alike. So its bare levels and the values belong to this ordering and ending, and needn't be the alloy's.", "AlGaN₂ is a small ordered cell, which stands for a crystal whose mixed atoms are usually disordered. Its gap and band edges may differ from a random one's by a few tenths of an eV.", "Nothing tests how far the two crystals would react in time, or whether this interface could be grown. Other faces, endings or oxygen contents can give very different values."], "substrate": {"formula": "AlGaN2", "space_group": "Pmc2_1", "lattice_lengths_A": [3.141, 5.435, 5.088], "face": "(100)", "cells_in_the_ending": 1, "outer_planes_before_relaxing": "Al₂N₂, Ga₂N₂ at 1.6 Å", "on_the_relaxed_bare_face": "each element's outermost atom lies at a depth of 0.0 Å for N, 0.2 Å for Al and 1.5 Å for Ga", "hse06_gap_eV": 4.39, "r2scan_rvv10_gap_without_spin_orbit_coupling_eV": 3.55, "spin_orbit_coupling_included": true, "bare_ionisation_energy_eV": 6.69, "bare_electron_affinity_eV": 2.3}, "film": {"formula": "NiAs", "space_group": "P6_3/mmc", "lattice_lengths_A": [3.593, 3.593, 4.999], "face": "(10-10)", "cells_in_the_ending": 1, "outer_planes_before_relaxing": "As, Ni₂ at 1.0 Å, As at 2.1 Å", "on_the_relaxed_bare_face": "each element's outermost atom lies at a depth of 0.0 Å for As and 1.0 Å for Ni", "note": "The lattice lengths are the unstrained crystal's, and the bare levels the strained film's.", "bare_work_function_eV": 5.08}, "fit": "3 cells of NiAs(10-10) on 2 of AlGaN₂(100), with [0001] along [001], in 55.3 Å² and 144 atoms; the film is strained by +1.8% and +0.8% in the plane and −1.2% along its normal", "values": {"electron_barrier_eV": 1.79, "hole_barrier_eV": 2.6, "work_of_separation_J_per_m2": 1.07, "shortest_distance_across_A": 1.92, "interface_dipole_eV": 1.0}, "standard_errors": {"electron_barrier_eV": 0.11, "hole_barrier_eV": 0.11, "interface_dipole_eV": 0.25, "shortest_distance_across_A": 0.02}, "definitions": {"electron_barrier_eV": "The substrate's conduction edge less the Fermi level.", "hole_barrier_eV": "The Fermi level less the substrate's valence edge.", "work_of_separation_J_per_m2": "The energy to part the interface into two relaxed slabs, with the film still strained.", "shortest_distance_across_A": "The shortest distance between an atom of the substrate and one of the film.", "interface_dipole_eV": "How far joining raises the film's levels against the substrate's, from where a common vacuum level puts them.", "standard_errors": "Rough allowances for tied endings, a field in a slab, charge in r²SCAN's bands or a semimetal's gap on the k-mesh. They aren't statistical, and leave out the method's own error."}, "search": ["the learned potential PET-MAD, with D3's dispersion, relaxed 32 placings of 2 pairs of endings, and has a work of separation of 1.17 J/m² for this one", "AlGaN₂ ends, before relaxing and in one cell of its face, in Al₂N₂, Ga₂N₂ at 1.6 Å", "NiAs ends, before relaxing and in one cell of its face, in As, Ni₂ at 1.0 Å, As at 2.1 Å", "AlGaN₂'s indices are on its ordered cell's axes, and its (100) is the (11-20) face of its parent wurtzite"], "other_endings": ["in the same DFT with AlGaN₂ ending in Ga₂N₂, Al₂N₂ at 1.6 Å, which ranks 0.01 J/m² behind: electron barrier 2.01 eV, hole barrier 2.38 eV, dipole +0.49 eV and work of separation 1.06 J/m², with a bare ionisation energy of 6.97 eV for AlGaN₂ and As–N nearest across (its joined cell's furthest atom, of Ni, moved 0.75 Å)", "another pair of endings ties with the first, in this ranking or in the potential's alone, so its values could have come first"], "bonding": "shortest distance across 1.92 Å (As–N, the film's atom first); contacts within 1.17 times their covalent radii and 0.7 Å of both atoms' shortest: As–N 3.6 per nm² at 1.92–1.99 Å, Ni–N 1.8 per nm² at 2.05 Å, As–Al 5.4 per nm² at 2.45–2.58 Å, Ni–Al 5.4 per nm² at 2.56–2.67 Å", "structure": {"cell_A": [[5.088, 0.0, 0.0], [0.0, 10.87, 0.0], [0.0, 0.0, 43.2]], "symbols": "Ga Ga N N Al Al N N Ga Ga N N Al Al N N Ga Ga N N Al Al N N Ga Ga N N Al Al N N Ga Ga N N Al Al N N Ga Ga N N Al Al N N Ga Ga N N Al Al N N Ga Ga N N Al Al N N Ga Ga N N Al Al N N Ga Ga N N Al Al N N Ga Ga N N Al Al N N Ga Ga N N Al Al N N As Ni Ni As As Ni Ni As As Ni Ni As As Ni Ni As As Ni Ni As As Ni Ni As As Ni Ni As As Ni Ni As As Ni Ni As As Ni Ni As As Ni Ni As As Ni Ni As", "substrate_atoms": 96, "positions_from_the_learned_potential_A": [[4.97, 4.7, 6.92], [2.42, 0.74, 6.92], [3.16, 4.48, 6.74], [0.62, 0.95, 6.74], [2.54, 3.6, 8.24], [0.0, 1.84, 8.24], [0.66, 3.59, 8.27], [3.2, 1.85, 8.27], [5.08, 4.53, 9.87], [2.54, 0.91, 9.87], [3.12, 4.48, 9.85], [0.58, 0.95, 9.85], [2.54, 3.62, 11.42], [5.09, 1.82, 11.42], [0.65, 3.58, 11.42], [3.19, 1.85, 11.42], [5.09, 4.52, 12.99], [2.54, 0.92, 12.99], [3.12, 4.49, 12.99], [0.58, 0.94, 12.99], [2.54, 3.62, 14.56], [5.09, 1.82, 14.56], [0.66, 3.58, 14.56], [3.2, 1.85, 14.56], [5.09, 4.52, 16.13], [2.54, 0.92, 16.13], [3.12, 4.49, 16.13], [0.58, 0.94, 16.13], [2.54, 3.62, 17.7], [5.09, 1.82, 17.7], [0.66, 3.58, 17.7], [3.2, 1.85, 17.7], [5.08, 4.52, 19.26], [2.54, 0.91, 19.25], [3.13, 4.5, 19.26], [0.59, 0.94, 19.27], [2.52, 3.63, 20.81], [5.08, 1.83, 20.82], [0.64, 3.58, 20.84], [3.19, 1.87, 20.82], [5.05, 4.5, 22.42], [2.53, 0.92, 22.34], [3.11, 4.51, 22.39], [0.57, 0.94, 22.4], [2.43, 3.61, 23.86], [5.06, 1.82, 23.96], [0.56, 3.55, 23.97], [3.18, 1.87, 23.91], [4.97, 10.13, 6.92], [2.42, 6.17, 6.92], [3.16, 9.92, 6.74], [0.62, 6.38, 6.74], [2.54, 9.03, 8.24], [0.0, 7.27, 8.24], [0.66, 9.02, 8.27], [3.2, 7.28, 8.27], [5.08, 9.96, 9.87], [2.54, 6.34, 9.87], [3.12, 9.92, 9.85], [0.58, 6.39, 9.85], [2.54, 9.05, 11.42], [5.09, 7.25, 11.42], [0.65, 9.02, 11.42], [3.19, 7.29, 11.42], [5.09, 9.95, 12.99], [2.54, 6.35, 12.99], [3.12, 9.93, 12.99], [0.58, 6.38, 12.99], [2.54, 9.05, 14.56], [5.09, 7.25, 14.56], [0.66, 9.02, 14.56], [3.2, 7.29, 14.56], [5.09, 9.95, 16.13], [2.54, 6.35, 16.13], [3.12, 9.93, 16.13], [0.58, 6.38, 16.13], [2.54, 9.05, 17.7], [5.09, 7.25, 17.7], [0.66, 9.02, 17.7], [3.2, 7.29, 17.7], [0.0, 9.95, 19.26], [2.55, 6.36, 19.27], [3.13, 9.93, 19.27], [0.58, 6.38, 19.27], [2.55, 9.04, 20.82], [0.0, 7.24, 20.84], [0.66, 9.01, 20.84], [3.2, 7.28, 20.87], [0.02, 9.98, 22.38], [2.54, 6.35, 22.46], [3.17, 9.97, 22.37], [0.59, 6.33, 22.4], [2.65, 9.06, 23.89], [5.07, 7.21, 23.91], [0.75, 8.93, 23.86], [3.26, 7.34, 23.98], [4.07, 10.7, 36.46], [2.85, 1.64, 35.43], [0.21, 1.64, 35.43], [1.53, 3.45, 34.68], [4.07, 1.64, 33.45], [2.79, 3.45, 32.52], [0.26, 3.46, 32.52], [1.53, 1.64, 31.51], [4.07, 10.7, 30.46], [2.78, 1.85, 29.34], [0.25, 1.52, 29.48], [1.2, 3.45, 28.39], [4.21, 1.81, 27.35], [2.75, 10.18, 26.29], [0.09, 10.67, 26.97], [2.06, 1.29, 25.41], [4.07, 3.45, 36.46], [2.85, 5.26, 35.43], [0.21, 5.27, 35.43], [1.53, 7.08, 34.68], [4.07, 5.26, 33.45], [2.79, 7.08, 32.52], [0.26, 7.08, 32.52], [1.53, 5.26, 31.51], [4.07, 3.45, 30.46], [2.75, 5.19, 29.44], [0.21, 5.32, 29.47], [1.62, 7.06, 28.46], [3.84, 5.28, 27.32], [2.7, 3.34, 26.61], [0.19, 3.76, 26.22], [1.76, 5.33, 25.51], [4.07, 7.08, 36.46], [2.85, 8.88, 35.43], [0.21, 8.89, 35.43], [1.53, 10.7, 34.68], [4.07, 8.89, 33.45], [2.79, 10.7, 32.52], [0.26, 10.7, 32.52], [1.53, 8.89, 31.51], [4.07, 7.08, 30.46], [2.82, 8.83, 29.58], [0.3, 8.98, 29.45], [1.79, 10.72, 28.51], [4.02, 8.71, 27.53], [2.77, 7.37, 26.1], [0.24, 6.84, 26.49], [0.92, 8.97, 25.75]], "relaxed_positions_A": [[4.97, 4.7, 6.92], [2.42, 0.74, 6.92], [3.16, 4.48, 6.74], [0.62, 0.95, 6.74], [2.54, 3.6, 8.24], [0.0, 1.84, 8.24], [0.66, 3.59, 8.27], [3.2, 1.85, 8.27], [5.08, 4.53, 9.87], [2.54, 0.91, 9.87], [3.12, 4.48, 9.85], [0.58, 0.95, 9.85], [2.54, 3.62, 11.42], [5.09, 1.82, 11.42], [0.65, 3.58, 11.42], [3.19, 1.85, 11.42], [5.09, 4.52, 12.99], [2.54, 0.92, 12.99], [3.12, 4.49, 12.99], [0.58, 0.94, 12.99], [2.54, 3.62, 14.56], [5.09, 1.82, 14.56], [0.66, 3.58, 14.56], [3.2, 1.85, 14.56], [5.09, 4.52, 16.13], [2.54, 0.92, 16.13], [3.12, 4.49, 16.13], [0.58, 0.94, 16.13], [2.54, 3.62, 17.7], [5.09, 1.82, 17.7], [0.66, 3.58, 17.7], [3.2, 1.85, 17.7], [5.08, 4.53, 19.27], [2.54, 0.91, 19.26], [3.13, 4.51, 19.25], [0.58, 0.94, 19.27], [2.53, 3.64, 20.81], [5.08, 1.83, 20.83], [0.65, 3.59, 20.83], [3.19, 1.87, 20.82], [5.06, 4.5, 22.44], [2.54, 0.95, 22.37], [3.12, 4.51, 22.37], [0.58, 0.95, 22.4], [2.45, 3.64, 23.87], [5.09, 1.84, 23.98], [0.59, 3.56, 23.97], [3.2, 1.9, 23.94], [4.97, 10.13, 6.92], [2.42, 6.17, 6.92], [3.16, 9.92, 6.74], [0.62, 6.38, 6.74], [2.54, 9.03, 8.24], [0.0, 7.27, 8.24], [0.66, 9.02, 8.27], [3.2, 7.28, 8.27], [5.08, 9.96, 9.87], [2.54, 6.34, 9.87], [3.12, 9.92, 9.85], [0.58, 6.39, 9.85], [2.54, 9.05, 11.42], [5.09, 7.25, 11.42], [0.65, 9.02, 11.42], [3.19, 7.29, 11.42], [5.09, 9.95, 12.99], [2.54, 6.35, 12.99], [3.12, 9.93, 12.99], [0.58, 6.38, 12.99], [2.54, 9.05, 14.56], [5.09, 7.25, 14.56], [0.66, 9.02, 14.56], [3.2, 7.29, 14.56], [5.09, 9.95, 16.13], [2.54, 6.35, 16.13], [3.12, 9.93, 16.13], [0.58, 6.38, 16.13], [2.54, 9.05, 17.7], [5.09, 7.25, 17.7], [0.66, 9.02, 17.7], [3.2, 7.29, 17.7], [0.0, 9.95, 19.27], [2.54, 6.36, 19.28], [3.13, 9.93, 19.27], [0.58, 6.38, 19.27], [2.56, 9.05, 20.83], [0.0, 7.24, 20.85], [0.66, 9.02, 20.86], [3.2, 7.29, 20.85], [0.02, 9.98, 22.41], [2.54, 6.36, 22.45], [3.16, 9.99, 22.38], [0.59, 6.34, 22.41], [2.65, 9.1, 23.91], [5.08, 7.19, 23.94], [0.75, 8.93, 23.89], [3.27, 7.38, 23.91], [4.04, 10.62, 36.59], [2.82, 1.56, 35.55], [0.18, 1.57, 35.55], [1.5, 3.38, 34.8], [4.04, 1.57, 33.58], [2.76, 3.38, 32.64], [0.23, 3.38, 32.64], [1.5, 1.57, 31.64], [4.04, 10.62, 30.59], [2.82, 1.74, 29.42], [0.26, 1.47, 29.6], [1.24, 3.37, 28.51], [4.31, 1.75, 27.42], [2.75, 10.14, 26.28], [0.09, 10.55, 27.11], [2.06, 1.27, 25.44], [4.04, 3.38, 36.59], [2.82, 5.18, 35.55], [0.18, 5.19, 35.55], [1.5, 7.0, 34.8], [4.04, 5.19, 33.58], [2.76, 7.0, 32.64], [0.23, 7.0, 32.64], [1.5, 5.19, 31.64], [4.04, 3.38, 30.59], [2.74, 5.2, 29.51], [0.19, 5.19, 29.66], [1.4, 6.98, 28.61], [3.88, 5.28, 27.39], [2.75, 3.24, 26.75], [0.26, 3.78, 26.31], [1.97, 5.27, 25.63], [4.04, 7.0, 36.59], [2.82, 8.81, 35.55], [0.18, 8.81, 35.55], [1.5, 10.62, 34.8], [4.04, 8.81, 33.58], [2.76, 10.62, 32.64], [0.23, 10.63, 32.64], [1.5, 8.81, 31.64], [4.04, 7.0, 30.59], [2.74, 8.7, 29.68], [0.23, 8.92, 29.54], [1.83, 10.62, 28.58], [3.89, 8.69, 27.65], [3.03, 7.41, 25.94], [0.39, 6.74, 26.43], [0.91, 8.9, 25.8]], "largest_force_eV_per_A": 0.038}, "run_times": ["structure search with the learned potential PET-MAD and D3 (144 atoms): 276 s on 16 vCPUs (Intel Xeon).", "r²SCAN+rVV10 potentials and edges of a bulk crystal in our DFT code (8 atoms): 5 s on 16 vCPUs (AMD EPYC).", "HSE06 band edges of a bulk crystal in our DFT code (8 atoms): 7 s on 16 vCPUs (AMD EPYC).", "r²SCAN+rVV10 relaxation of a slab in our DFT code, 5 runs (48 to 144 atoms): 63 to 1,573 s each on 16 vCPUs (AMD EPYC, Intel Xeon).", "r²SCAN+rVV10 single point of a slab in our DFT code, 5 runs (48 to 144 atoms): 87 to 465 s each on 16 vCPUs (AMD EPYC, Intel Xeon)."]}